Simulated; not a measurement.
{"formula": "Mg3Rh2Si", "space_group": "Fd-3m", "property": "Bader charges", "method": {"name": "r²SCAN, with Bader's analysis of the density", "program": "our DFT code", "known_error": "In our tests on over 100 crystals, our DFT code's and VASP's mean charges of an element differed by 0.01 e in the median, and by about 0.3 e at most, in perchlorates, where our DFT code's match a calculation with all the electrons."}, "notes": ["A Bader charge is not an oxidation state: in a salt it's usually smaller, and in an alloy it also counts how the atoms share the space.", "Our own script averages the atoms' charges, and gives any maximum of the density on a bond between two like atoms of a non-metal or metalloid to those atoms.", "Electrons between the atoms, as in an electride, count as an atom's unless the density has a maximum there."], "structure": {"origin_choice": 2, "cell": {"a": 11.556}, "sites": [["Mg", "48f", 0.4276, 0.125, 0.125], ["Rh", "32e", 0.2106, 0.2106, 0.2106], ["Si", "16c", 0, 0, 0]], "relaxed_in": "r²SCAN", "starting_structure": "a guess, made by putting other elements into another crystal's structure, and relaxing or resizing it with learned potentials"}, "values": {"mean_charges_e": {"Mg": 1.5, "Rh": -2.3, "Si": 0.12}, "mean_basin_volumes_Å3": {"Mg": 6.8, "Rh": 30.7, "Si": 14.6}}, "ground_state": {"method": "r²SCAN", "program": "our DFT code", "energy_above_hull_meV_per_atom": 0, "magnetic_order": "none"}, "run_times": {"this_property": ["Our DFT code, r²SCAN single point with Bader charges (24 atoms, 6×6×6 k-mesh): 62 s on 4 vCPUs (Intel Xeon)."]}}